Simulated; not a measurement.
{"formula": "La4NiTe3", "space_group": "Cmmm", "property": "Bader charges", "method": {"name": "r²SCAN+rVV10, with Bader's analysis of the density", "program": "our DFT code", "known_error": "In our tests on over 100 crystals, our DFT code's and VASP's mean charges of an element differed by 0.01 e in the median, and by about 0.3 e at most, in perchlorates, where our DFT code's match a calculation with all the electrons."}, "notes": ["Sites are numbered by element in the order of the structure's list, and are given only where an element's atoms differ by 0.05 e or more.", "A Bader charge is not an oxidation state: in a salt it's usually smaller, and in an alloy it also counts how the atoms share the space.", "Our own script averages the atoms' charges, and gives any maximum of the density on a bond between two like atoms of a non-metal or metalloid to those atoms.", "Electrons between the atoms, as in an electride, count as an atom's unless the density has a maximum there.", "The values leave out spin–orbit coupling."], "structure": {"cell": {"a": 9.208, "b": 12.888, "c": 4.322}, "sites": [["La", "4g", 0.2902, 0, 0], ["La", "4j", 0, 0.2556, 0.5], ["Ni", "2c", 0.5, 0, 0.5], ["Te", "2d", 0, 0, 0.5], ["Te", "4e", 0.25, 0.25, 0]], "relaxed_in": "r²SCAN+rVV10", "starting_structure": "a guess, made by putting other elements into a known structure and scaling its cell"}, "values": {"mean_charges_e": {"La": 1.45, "Ni": -1.72, "Te": -1.36}, "charges_of_unlike_sites_e": {"La1": 1.39, "La2": 1.51, "Te1": -1.3, "Te2": -1.4}, "mean_basin_volumes_Å3": {"La": 24.8, "Ni": 31.6, "Te": 41.8}}, "ground_state": {"method": "r²SCAN+rVV10", "program": "our DFT code", "energy_above_hull_meV_per_atom": 66, "magnetic_order": "none"}, "run_times": {"this_property": ["Our DFT code, r²SCAN+rVV10 single point with Bader charges (8 atoms, 336 k-points): 49 s on 4 vCPUs (AMD EPYC)."]}}